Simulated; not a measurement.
{"formula": "CsInSb", "space_group": "C2/m", "property": "effective masses", "method": {"name": "r²SCAN+rVV10 without spin–orbit coupling or phonons, as the bare bands' conductivity masses, averaged over each edge's carriers at 300 K", "program": "The DFT code and BoltzTraP2 26.3.1", "known_error": "In our tests against HSE06 with spin–orbit coupling, r²SCAN's mean masses were 8% off for the electrons of 12 semiconductors and 13% off for the holes of nine, which were mostly too light."}, "notes": ["A carrier's mass is the harmonic mean over directions.", "The distance to the next band is the least at one k-point, among the states within 0.1 eV of the edge.", "Spin–orbit coupling on its heavy atoms can change the masses markedly.", "Coordinates of k are in the reciprocal axes of the conventional cell."], "caution": "Some of these results are doubtful; see the notes after them.", "structure": {"cell": {"a": 12.305, "b": 4.667, "c": 9.224, "beta": 122.09}, "sites": [["Cs", "4i", 0.0683, 0, 0.3566], ["In", "4i", 0.3635, 0, 0.9588], ["Sb", "4i", 0.2947, 0, 0.2214]], "relaxed_in": "r²SCAN+rVV10", "starting_structure": "a guess, made by putting other elements into another crystal's structure, and relaxing or resizing it with learned potentials"}, "values": {"electron_mass_mₑ": 0.2, "electron_masses_by_direction_mₑ": {"along b": 0.14, "at 6° from the normal to the bc plane": 0.2, "at 6° from c": 0.42}, "electron_density_of_states_mass_mₑ": 0.34, "effective_density_of_conduction_states_at_300_K_per_cm3": 4.9e+18, "conduction_bottom_at": "near k = (0.65, 0, −0.19)", "distance_to_the_next_conduction_band_eV": 0.86, "hole_mass_mₑ": 0.39, "hole_masses_by_direction_mₑ": {"at 3° from the normal to the bc plane": 0.17, "at 3° from c": 0.91, "along b": 1.4}, "hole_density_of_states_mass_mₑ": 0.82, "effective_density_of_valence_states_at_300_K_per_cm3": 1.9e+19, "valence_top_at": "near k = (1, 0.09, −0.5)", "distance_to_the_next_valence_band_eV": 0.5}, "ground_state": {"method": "r²SCAN+rVV10", "program": "dft", "energy_above_hull_meV_per_atom": 0, "magnetic_order": "none"}, "notes_on_the_results": {"notes": ["HSE06 puts the valence top at zone-boundary point k = (1, 0, −0.5), so the holes' masses may differ from these.", "The remaining notes are on the crystal's structure and ground state.", "Learned potentials relaxed some other structures of this formula and put them higher, and DFT didn't calculate them, so one may still be lower.", "In r²SCAN+rVV10, a gap as narrow as this crystal's is often half the real one, or less."]}, "run_times": {"this_property": ["r²SCAN+rVV10 single point with band energies, 3 runs (6 atoms, 108 k-points): from 9 s (bands at 1 k-point) to 17 s (bands at 69 k-points) on 4 vCPUs (Intel Xeon), summing to 38 s.", "r²SCAN+rVV10 single point with band energies, 4 runs (6 atoms, 108 k-points): from 7 s (bands at 254 k-points) to 10 s (bands at 320 k-points) on 16 vCPUs (AMD EPYC), summing to 35 s.", "BoltzTraP2, band interpolation and Boltzmann transport (6 atoms, 2 bands, 574 irreducible k-points): 23 s on 4 vCPUs (AMD EPYC).", "Together these used 13 vCPU-minutes."]}}